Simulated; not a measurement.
{"subject": "Segregation of C to the Σ5 (210)[001] symmetric tilt boundary of W (bcc)", "series": ["Guests at the Σ5 (210)[001] symmetric tilt boundary of W (bcc), in which the guest changes", "C at the grain boundaries of W (bcc), in which the boundary changes", "C at the Σ5 (210)[001] symmetric tilt boundary of bcc metals, in which the host changes"], "method": "Plane-wave PAW r²SCAN, at a cutoff of 390 eV, with no spin–orbit coupling, zero-point energy or entropy. The periodic cell has 146 sites and one guest for every 0.90 nm² of the boundary, 7.1 Å from its images. Its size is fixed, and its second boundary, whose atoms are held, is 13.2 Å away. The learned potential PET-MAD proposed forms at the boundary from 94 starts. r²SCAN relaxed 6 of those forms, mostly the likeliest to be lowest. The perfect crystal, in a cell of 128 sites, was searched likewise. The starts had the guest both on sites and in holes, and an atom that it replaces goes to the perfect crystal. A guest beside a vacancy wasn't tried, and a large one may lie lower there. Relaxations ran to 0.015 eV/Å, looser than the program's default, on 4 k-points with a Gaussian smearing of 0.25 eV. Each energy is a single point on 24 k-points, at a smearing of 0.15 eV, with a search for lower electronic states, extrapolated to no smearing. In those the program solves a few k-points and interpolates to the rest, which isn't its default, and the search's trials take a coarser mesh. The other cells' meshes are about as dense. The other methods are such single points on r²SCAN's lowest structures, scaled to their own volume of W: PBEsol (390 eV, lengths × 0.9952) and RPBE (390 eV, lengths × 1.0091). Neighbours are an element's atoms up to 1.25 times as far as its nearest. A segregation energy is a form's energy less that of the guest's lowest form in the perfect crystal, so a negative one means that the boundary binds it. Whether the guest would dissolve or precipitate isn't tested.", "known_errors": "In our tests on 14 cases in metals, twice the area moved the lowest segregation energy by 0.04 eV on average (6% of the mean size, and at most 0.20 eV), and the change in the work of separation by 0.05 eV on average (5% of the mean size, and at most 0.39 eV). Harder searches on other potentials found a form over 0.05 eV lower, in the bulk or at the boundary, in none of 40 random cases, and on the faces in 1 of 40.", "lab_check": "This sort missed its lab check, of segregation energies in metals. Differences between guests' enthalpies in one metal were off by 0.43 eV, or 139% of their measured size. The median of three of our higher-energy boundaries stood for a polycrystal. Ours is the lowest site's energy at 0 K, while a measurement is made hot, and averages over many sites.", "clean_boundary": {"method": "r²SCAN", "crystal": "bcc", "sigma": 5, "disorientation_deg": 36.87, "energy_J_m2": 2.856, "excess_volume_A": 0.3, "work_of_separation_J_m2": 5.21, "roomiest_hole_radius_A": 2.09, "roomiest_hole_radius_in_the_bulk_A": 1.77, "repeat_in_coincidence_cells": 4, "found_by": "A search of 7,752 trials on interatomic potentials, ranked by the learned PET-MAD, varied the grains' slide, the boundary's number of atoms and its repeat, at the crystal's composition. r²SCAN relaxed the lowest candidates, and this is the lowest of those that ended soundly, or the simplest that ties with it. Another form lies within 3% of its energy."}, "in_the_perfect_crystal": [{"form": "interstitial", "r²SCAN": {"nearest_site_of_the_clean_cell_A": 1.58, "guest_to_neighbours_A": {"W": [1.93, 1.93, 2.2, 2.2, 2.2, 2.2]}, "guest_Voronoi_volume_A3": 9.3, "largest_move_of_the_host_A": 0.35, "guest_Bader_charge_e": -1.72}}, {"form": "in place of W", "r²SCAN": {"site_without_the_guest": {"neighbours": "14 W at a mean 2.92 Å", "Voronoi_volume_A3": 15.9}, "guest_off_that_site_A": 1.31, "guest_to_neighbours_A": {"W": [2.12, 2.14, 2.14, 2.14, 2.14]}, "guest_Voronoi_volume_A3": 13.2, "largest_move_of_the_host_A": 0.26, "guest_Bader_charge_e": -1.48, "above_the_lowest_eV": 1.44}}], "at_the_boundary": [{"form": "interstitial, 0.7 Å from the plane", "such_places_per_nm2": 2.23, "r²SCAN": {"nearest_site_of_the_clean_cell_A": 1.95, "guest_to_neighbours_A": {"W": [2.11, 2.12, 2.12, 2.12, 2.14, 2.23]}, "guest_Voronoi_volume_A3": 10.1, "largest_move_of_the_host_A": 0.25, "guest_Bader_charge_e": -1.72, "segregation_energy_eV": -2.87}}, {"form": "interstitial, 0.6 Å from the plane", "such_places_per_nm2": 2.23, "r²SCAN": {"nearest_site_of_the_clean_cell_A": 1.74, "guest_to_neighbours_A": {"W": [2.11, 2.11, 2.12, 2.12, 2.14, 2.23]}, "guest_Voronoi_volume_A3": 10.1, "largest_move_of_the_host_A": 0.59, "guest_Bader_charge_e": -1.72, "segregation_energy_eV": -2.83}}, {"form": "interstitial, 1.2 Å from the plane", "such_places_per_nm2": 2.23, "r²SCAN": {"nearest_site_of_the_clean_cell_A": 1.96, "guest_to_neighbours_A": {"W": [2.21, 2.23, 2.23, 2.23, 2.24, 2.29, 2.29, 2.66]}, "guest_Voronoi_volume_A3": 10.0, "largest_move_of_the_host_A": 0.27, "guest_Bader_charge_e": -1.62, "segregation_energy_eV": -2.8}}, {"form": "interstitial, 1.2 Å from the plane", "such_places_per_nm2": 2.23, "r²SCAN": {"nearest_site_of_the_clean_cell_A": 1.76, "guest_to_neighbours_A": {"W": [2.21, 2.23, 2.23, 2.23, 2.23, 2.29, 2.29, 2.66]}, "guest_Voronoi_volume_A3": 10.0, "largest_move_of_the_host_A": 0.62, "guest_Bader_charge_e": -1.62, "segregation_energy_eV": -2.77}}, {"form": "interstitial, 1.2 Å from the plane", "such_places_per_nm2": 2.23, "r²SCAN": {"nearest_site_of_the_clean_cell_A": 1.47, "guest_to_neighbours_A": {"W": [2.21, 2.23, 2.23, 2.23, 2.24, 2.28, 2.29, 2.66]}, "guest_Voronoi_volume_A3": 10.0, "largest_move_of_the_host_A": 0.96, "guest_Bader_charge_e": -1.61, "segregation_energy_eV": -2.75}}, {"form": "in place of W, 1.1 Å from the plane", "such_places_per_nm2": 2.23, "r²SCAN": {"site_without_the_guest": {"neighbours": "9 W at a mean 2.74 Å", "Voronoi_volume_A3": 16.1}, "guest_off_that_site_A": 1.3, "guest_to_neighbours_A": {"W": [2.24, 2.25, 2.29, 2.29, 2.3, 2.32, 2.34, 2.4]}, "guest_Voronoi_volume_A3": 10.2, "largest_move_of_the_host_A": 1.2, "guest_Bader_charge_e": -1.59, "segregation_energy_eV": -2.73}}], "lowest_form": {"segregation_energy_eV": {"r²SCAN": -2.87, "PBEsol": -2.76, "RPBE": -2.61}, "agreement": "The methods agree on the sign. In r²SCAN, PBEsol and RPBE the boundary binds the guest. They span 0.26 eV, or 9% of the largest."}, "cohesion": {"method": "The cell is parted at the weakest cut that was found for the clean boundary (others may be as weak) by 13 Å of vacuum, with a dipole correction, and relaxed. The change in the work of separation is the guest's energy on the faces less that in its lowest form at the boundary (Rice and Wang's measure), so a positive one strengthens it and a negative one embrittles it. This is ideal brittle parting, with no plasticity, and it matters only as far as the guest gathers there. r²SCAN relaxed 3 of the potential's forms on the faces. Places that would also send a loosely bound W atom of the face to the perfect crystal aren't counted.", "lab_check": "This sort passed its lab check, of the sign of a guest's effect on cohesion in metals. Most of those measurements are loose, and the size of the change is unchecked.", "with_the_guest_in_its_lowest_form_on_or_just_under_either_face": {"form": "added, in the outermost plane of a face", "r²SCAN": {"guest_to_neighbours_A": {"W": [2.15, 2.17, 2.18, 2.21, 2.24]}, "largest_move_of_the_host_A": 0.27, "guest_Bader_charge_e": -1.51, "change_in_work_function_eV": 0.12, "segregation_energy_eV": -3.4}, "change_in_work_of_separation_eV_per_guest": {"r²SCAN": -0.53, "PBEsol": -0.46, "RPBE": -0.47}, "at_this_coverage": {"r²SCAN": {"J_m2": -0.09, "percent_of_the_clean_work": -1.8}}, "agreement": "The methods agree on the sign. In r²SCAN, PBEsol and RPBE it lowers the work of separation of the boundary. They span 0.07 eV, or 13% of the largest."}, "with_the_guest_left_where_that_cut_finds_it": "the same form"}, "structure": {"about": "The lowest form at the boundary, relaxed in r²SCAN, in Å, from the guest outwards. The boundary is normal to z.", "cell": [[12.676, 0.0, 0.0], [0.0, 7.086, 0.0], [0.0, 0.0, 26.468]], "atoms": "C 0.00 0.00 0.00; W -1.59 1.02 -0.94; W 1.60 1.02 -0.94; W 1.36 -1.57 0.40; W -1.34 -1.58 0.42; W -0.01 0.77 1.99; W 0.01 -1.14 -1.91; W 0.00 3.22 -0.40; W 0.01 1.68 -3.15; W 1.63 -1.24 3.00; W -1.66 -1.24 3.01; W -3.12 -1.13 -1.80; W 3.13 -1.13 -1.80; W 1.62 3.12 1.71; W -1.63 3.11 1.71; W 3.14 0.89 2.17; W -3.17 0.90 2.18; W -3.84 -1.45 0.71; W 3.84 -1.44 0.70; W -1.58 -0.43 -3.89; W 1.60 -0.43 -3.89; W -1.57 -3.28 -2.49; W 1.58 -3.28 -2.50; W -3.15 3.17 -0.41; W 3.15 3.18 -0.41; W -3.18 1.66 -3.13; W 3.19 1.66 -3.14; W 1.57 1.59 4.38; W -4.78 0.89 -0.81; W 4.78 0.89 -0.81; W -1.61 1.59 4.39; W -0.01 -3.35 3.74; W -0.02 -0.50 5.08; W 0.01 -2.58 -4.62; W 4.75 -1.18 3.17; W -4.77 -1.17 3.17; W 4.77 3.12 1.71; W -4.78 3.12 1.72; W 3.18 -3.34 3.77; W -3.21 -3.34 3.78; W -1.58 2.38 -5.27; W 1.60 2.38 -5.28; W 0.02 0.26 -6.02; W 3.15 -0.49 5.15; W -3.18 -0.49 5.16; W -4.75 -0.45 -3.83; W -3.16 -2.58 -4.58; W 4.77 -0.45 -3.83; W 3.18 -2.57 -4.59; W -4.74 -3.29 -2.45; W 4.75 -3.29 -2.45; W -6.34 -1.53 0.99; W 1.57 -2.63 5.85; W -1.60 -2.63 5.85; W -6.33 -1.19 -1.64; W 4.75 1.62 4.43; W -4.77 1.62 4.44; W -3.16 0.25 -5.98; W 6.33 0.94 2.22; W 3.18 0.26 -5.99; W -0.02 2.33 6.52; W -6.34 3.19 -0.39; W -1.57 -1.86 -6.71; W 1.60 -1.86 -6.72; W -6.33 1.64 -3.06; W 1.56 0.21 7.24; W -1.60 0.21 7.25; W -4.75 2.37 -5.23; W 4.76 2.37 -5.24; W 3.15 2.33 6.54; W -3.19 2.33 6.55; W 4.74 -2.62 5.90; W 0.02 3.09 -7.41; W -4.77 -2.62 5.91; W 6.33 -3.32 3.80; W -0.02 -1.90 7.96; W 6.33 -0.48 5.19; W -6.33 -2.58 -4.54; W -1.56 0.95 -8.11; W 1.60 0.95 -8.13; W -4.74 -1.87 -6.68; W 4.77 -1.87 -6.69; W -3.16 3.09 -7.36; W 3.19 3.09 -7.38; W -6.33 0.25 -5.94; W 4.74 0.22 7.29; W -4.77 0.22 7.31; W 3.15 -1.90 7.99; W -3.19 -1.90 8.00; W 0.02 -1.14 -8.89; W 1.56 3.06 8.63; W -1.60 3.06 8.64; W -0.02 0.92 9.35; W -4.74 0.94 -8.06; W 6.32 2.34 6.58; W 4.76 0.95 -8.08; W -3.15 -1.16 -8.83; W 3.19 -1.15 -8.85; W 3.15 0.92 9.38; W -3.20 0.92 9.40; W -6.33 3.09 -7.33; W -1.58 -3.30 -9.49; W 1.61 -3.29 -9.50; W 1.56 -1.19 10.10; W -1.60 -1.18 10.11; W 4.73 3.06 8.68; W -4.77 3.06 8.70; W 6.32 -1.90 8.02; W 0.01 1.68 -10.29; W -3.17 1.64 -10.10; W 3.24 1.66 -10.19; W -6.32 -1.16 -8.80; W -4.75 -3.31 -9.45; W 4.79 -3.30 -9.47; W -1.53 -0.42 -11.13; W -0.01 -3.33 10.74; W 4.73 -1.17 10.15; W 1.58 -0.38 -11.16; W -4.77 -1.16 10.18; W 6.32 0.93 9.43; W 1.56 1.61 11.36; W -1.59 1.62 11.40; W 3.13 -3.32 10.76; W -3.18 -3.31 10.78; W 0.00 -2.72 -11.55; W -6.32 1.62 -10.07; W -4.71 -0.49 -11.02; W 4.75 -0.46 -11.07; W -3.18 -2.68 -11.53; W 3.21 -2.67 -11.54; W -0.04 -0.49 12.31; W 4.68 1.64 11.49; W -4.77 1.67 11.59; W 3.17 -0.46 12.36; W -3.23 -0.42 12.42; W 6.31 -3.31 10.79; W -2.38 1.88 -12.59; W 0.12 1.99 -12.91; W 2.70 1.98 -12.73; W 1.56 -2.64 12.82; W -1.58 -2.68 12.82; W -4.88 1.99 -12.27; W -6.32 -2.64 -11.52; W 5.22 1.98 -12.45; W 4.71 -2.67 12.83; W -4.75 -2.72 12.85; W 6.33 -0.38 12.45"}, "run_times": ["relaxations with the learned potential PET-MAD, which propose the guest's sites, 4 runs (128 to 146 atoms): 58 to 442 s each on 16 vCPUs (AMD EPYC, Intel Xeon).", "r²SCAN relaxation, 21 runs (128 to 147 atoms): 101 to 1,158 s each on 8 vCPUs (AMD EPYC, Intel Xeon).", "r²SCAN single point, with a search for lower electronic states, in the DFT code, 8 runs (128 to 147 atoms): 259 to 2,497 s each on 16 vCPUs (AMD EPYC, AMD EPYC 9755, Intel Xeon).", "r²SCAN single point, with a search for lower electronic states, in the DFT code, 2 runs (128 to 129 atoms): 32 to 33 s each on one H200.", "PBEsol stresses of the perfect crystal, for its lattice, in the DFT code (1 atoms): 4 s on 16 vCPUs (AMD EPYC).", "PBEsol single point, with a search for lower electronic states, in the DFT code, 5 runs (129 to 147 atoms): 13 to 41 s each on one H100.", "PBEsol single point, with a search for lower electronic states, in the DFT code (128 atoms): 15 s on one H200.", "RPBE stresses of the perfect crystal, for its lattice, in the DFT code (1 atoms): 5 s on 16 vCPUs (AMD EPYC).", "RPBE single point, with a search for lower electronic states, in the DFT code, 2 runs (128 to 129 atoms): 14 to 19 s each on one H200.", "RPBE single point, with a search for lower electronic states, in the DFT code, 4 runs (146 to 147 atoms): 20 to 36 s each on one H100.", "r²SCAN single point, with a search for lower electronic states, in the DFT code, 2 runs (146 to 147 atoms): 70 to 85 s each on one H100."]}